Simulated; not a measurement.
{"series": "Reactions with CH3 in the gas: abstraction, at a precursor's Br", "what_changes": "the precursor, which may be a fragment of one or the product of its earlier exchanges, and may never have been made", "about": "These values are gathered from the members' own records, and the series may have further members that aren't given here. A pair of members is compared in the methods that have both. The methods disagree on it if two put it in opposite orders, each by more than any stated margin, and it's otherwise too close to tell if one is within that margin. Signs are counted likewise. A percentage is null where the mean size is within the margin. Agreement between methods doesn't show that they're right.", "quantities": [{"quantity": "the reaction's enthalpy at 298 K, in kJ/mol", "methods_and_checks": ["Single points in def2-TZVPD in PySCF, on ωB97X-D3(BJ) structures (or in a few cases ωB97X-V's) that the learned potential OrbMol-v2 proposed, with harmonic thermal terms. Each is one reaction of free molecules in the gas, which was listed by rule, and the pair may react faster in another way. Against measurements on small molecules, ωB97M-V missed three of our five marks. Its reaction enthalpies are off by 7 kJ/mol on average (8%) in 27 cases with no transition metal, which passed, and by 20 (24%) in 14 with one, which missed. Its 16 rates of abstraction are off threefold on average, which passed. Its 12 other rates are off twentyfold, and their changes between like cases by 106%, which missed. The worst are its only two of transition metals: Ti(NMe2)4 with NH3 is ten million times too slow, for no known reason, and Fe(CO)4 with H2, which changes spin, 20,000 times too fast. Its 20 activation energies are off by 7 kJ/mol (42%), which missed. In that order CCSD(T), which lacks that Ti case, is off by 6%, 16%, elevenfold, eightfold and 21%. Four more cases have no calculated rate. Nearly all the rates are of silanes and germanes, and none is of Mo, W, Ru, Rh or Ir, nor of an exchange between centres, a silylation, an addition to an oxo or a transfer of O."], "members": [{"member": "BBr3 + CH3 → BBr2 + CH3Br", "ωB97M-V": 125.5, "PW6B95-D3(BJ)": 115.0, "PBE0-D3(BJ)": 116.6, "r²SCAN-D4": 121.9}, {"member": "MoBr4 + CH3 → MoBr3 + CH3Br (MoBr4 as a triplet) (MoBr3 as a quartet)", "ωB97M-V": -33.2, "PW6B95-D3(BJ)": -9.9, "PBE0-D3(BJ)": -11.5, "r²SCAN-D4": 18.6}, {"member": "MoO2Br2 + CH3 → MoO2Br + CH3Br", "ωB97M-V": 40.0, "PW6B95-D3(BJ)": 52.9, "PBE0-D3(BJ)": 58.6, "r²SCAN-D4": 89.0}, {"member": "NbBr5 + CH3 → NbBr4 + CH3Br", "ωB97M-V": -111.2, "PW6B95-D3(BJ)": -85.1, "PBE0-D3(BJ)": -83.5, "r²SCAN-D4": -49.3}, {"member": "ScBr3 + CH3 → ScBr2 + CH3Br", "ωB97M-V": 113.4, "PW6B95-D3(BJ)": 127.0, "PBE0-D3(BJ)": 132.6, "r²SCAN-D4": 172.1}, {"member": "SiBr4 + CH3 → SiBr3 + CH3Br", "ωB97M-V": 77.7, "PW6B95-D3(BJ)": 65.0, "PBE0-D3(BJ)": 67.0, "r²SCAN-D4": 76.3}, {"member": "TaBr5 + CH3 → TaBr4 + CH3Br", "note": "Its own record has doubts.", "ωB97M-V": -40.5, "PW6B95-D3(BJ)": -20.7, "PBE0-D3(BJ)": -21.4, "r²SCAN-D4": 3.4}, {"member": "TiBr4 + CH3 → TiBr3 + CH3Br", "ωB97M-V": -21.1, "PW6B95-D3(BJ)": 0.4, "PBE0-D3(BJ)": 6.5, "r²SCAN-D4": 55.4}, {"member": "WBr5 + CH3 → WBr4 + CH3Br (WBr4 as a triplet)", "note": "Its own record has doubts.", "ωB97M-V": -130.0, "PW6B95-D3(BJ)": -108.4, "PBE0-D3(BJ)": -109.0, "r²SCAN-D4": -87.0}], "agreement": {"margin": 4.0, "all methods": {"on_each_member's_sign": {"agree": 6, "disagree": 2, "too_close_to_tell": 1}, "on_each_pair's_order": {"agree": 34, "disagree": 2}}, "PW6B95-D3(BJ) against ωB97M-V": {"on_each_member's_sign": {"agree": 8, "disagree": 0, "too_close_to_tell": 1}, "on_each_pair's_order": {"agree": 35, "disagree": 1}, "mean_difference": 12.8, "mean_absolute_difference_as_percent_of_the_mean_size": 23.4, "mean_absolute_difference_in_changes_between_members_as_percent_of_their_mean_size": 14.1}, "PBE0-D3(BJ) against ωB97M-V": {"on_each_member's_sign": {"agree": 8, "disagree": 1}, "on_each_pair's_order": {"agree": 35, "disagree": 1}, "mean_difference": 15.0, "mean_absolute_difference_as_percent_of_the_mean_size": 25.2, "mean_absolute_difference_in_changes_between_members_as_percent_of_their_mean_size": 13.5}, "r²SCAN-D4 against ωB97M-V": {"on_each_member's_sign": {"agree": 6, "disagree": 2, "too_close_to_tell": 1}, "on_each_pair's_order": {"agree": 34, "disagree": 2}, "mean_difference": 42.2, "mean_absolute_difference_as_percent_of_the_mean_size": 56.3, "mean_absolute_difference_in_changes_between_members_as_percent_of_their_mean_size": 27.4}}}, {"quantity": "the enthalpy of the fastest path's highest saddle over the free reactants at 298 K, in kJ/mol", "methods_and_checks": ["Single points in def2-TZVPD in PySCF, on ωB97X-D3(BJ) structures (or in a few cases ωB97X-V's) that the learned potential OrbMol-v2 proposed, with harmonic thermal terms. Each is one reaction of free molecules in the gas, which was listed by rule, and the pair may react faster in another way. Against measurements on small molecules, ωB97M-V missed three of our five marks. Its reaction enthalpies are off by 7 kJ/mol on average (8%) in 27 cases with no transition metal, which passed, and by 20 (24%) in 14 with one, which missed. Its 16 rates of abstraction are off threefold on average, which passed. Its 12 other rates are off twentyfold, and their changes between like cases by 106%, which missed. The worst are its only two of transition metals: Ti(NMe2)4 with NH3 is ten million times too slow, for no known reason, and Fe(CO)4 with H2, which changes spin, 20,000 times too fast. Its 20 activation energies are off by 7 kJ/mol (42%), which missed. In that order CCSD(T), which lacks that Ti case, is off by 6%, 16%, elevenfold, eightfold and 21%. Four more cases have no calculated rate. Nearly all the rates are of silanes and germanes, and none is of Mo, W, Ru, Rh or Ir, nor of an exchange between centres, a silylation, an addition to an oxo or a transfer of O."], "members": [{"member": "BBr3 + CH3 → BBr2 + CH3Br", "ωB97M-V": 114.5, "PW6B95-D3(BJ)": 98.0, "PBE0-D3(BJ)": 89.0, "r²SCAN-D4": 95.3}, {"member": "MoBr4 + CH3 → MoBr3 + CH3Br (MoBr4 as a triplet) (MoBr3 as a quartet)", "ωB97M-V": 24.8, "PW6B95-D3(BJ)": 14.0, "PBE0-D3(BJ)": 11.3, "r²SCAN-D4": 11.4}, {"member": "MoO2Br2 + CH3 → MoO2Br + CH3Br", "ωB97M-V": 44.9, "PW6B95-D3(BJ)": 28.4, "PBE0-D3(BJ)": 27.7, "r²SCAN-D4": 29.0}, {"member": "NbBr5 + CH3 → NbBr4 + CH3Br", "ωB97M-V": 9.9, "PW6B95-D3(BJ)": -2.2, "PBE0-D3(BJ)": -2.3, "r²SCAN-D4": -2.4}, {"member": "ScBr3 + CH3 → ScBr2 + CH3Br", "ωB97M-V": 73.1, "PW6B95-D3(BJ)": 55.2, "PBE0-D3(BJ)": 53.1, "r²SCAN-D4": 54.0}, {"member": "SiBr4 + CH3 → SiBr3 + CH3Br", "ωB97M-V": 88.5, "PW6B95-D3(BJ)": 68.1, "PBE0-D3(BJ)": 65.2, "r²SCAN-D4": 67.8}, {"member": "TaBr5 + CH3 → TaBr4 + CH3Br", "note": "Its own record has doubts.", "ωB97M-V": 25.7, "PW6B95-D3(BJ)": 11.3, "PBE0-D3(BJ)": 10.4, "r²SCAN-D4": 11.1}, {"member": "TiBr4 + CH3 → TiBr3 + CH3Br", "ωB97M-V": 30.9, "PW6B95-D3(BJ)": 17.3, "PBE0-D3(BJ)": 16.3, "r²SCAN-D4": 16.8}, {"member": "WBr5 + CH3 → WBr4 + CH3Br (WBr4 as a triplet)", "note": "Its own record has doubts.", "ωB97M-V": 2.2, "PW6B95-D3(BJ)": -9.4, "PBE0-D3(BJ)": -10.3, "r²SCAN-D4": -12.5}], "agreement": {"margin": 4.0, "all methods": {"on_each_member's_sign": {"agree": 7, "disagree": 0, "too_close_to_tell": 2}, "on_each_pair's_order": {"agree": 34, "disagree": 0, "too_close_to_tell": 2}}, "PW6B95-D3(BJ) against ωB97M-V": {"on_each_member's_sign": {"agree": 7, "disagree": 0, "too_close_to_tell": 2}, "on_each_pair's_order": {"agree": 34, "disagree": 0, "too_close_to_tell": 2}, "mean_difference": -14.9, "mean_absolute_difference_as_percent_of_the_mean_size": 32.3, "mean_absolute_difference_in_changes_between_members_as_percent_of_their_mean_size": 8.6}, "PBE0-D3(BJ) against ωB97M-V": {"on_each_member's_sign": {"agree": 7, "disagree": 0, "too_close_to_tell": 2}, "on_each_pair's_order": {"agree": 35, "disagree": 0, "too_close_to_tell": 1}, "mean_difference": -17.1, "mean_absolute_difference_as_percent_of_the_mean_size": 37.2, "mean_absolute_difference_in_changes_between_members_as_percent_of_their_mean_size": 12.6}, "r²SCAN-D4 against ωB97M-V": {"on_each_member's_sign": {"agree": 7, "disagree": 0, "too_close_to_tell": 2}, "on_each_pair's_order": {"agree": 35, "disagree": 0, "too_close_to_tell": 1}, "mean_difference": -16.0, "mean_absolute_difference_as_percent_of_the_mean_size": 34.7, "mean_absolute_difference_in_changes_between_members_as_percent_of_their_mean_size": 7.8}}}]}